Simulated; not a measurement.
{"series": "Ordered monolayers: R = butyl; hydroxylated monoclinic HfO₂(-111), with 2.3 terminal OH and 2.3 bridging OH per nm²; 2.29 molecules per nm²", "what_changes": "the head", "about": "These values are gathered from the members' own records, and the series may have further members that aren't given here. A pair of members is compared in the methods that have both. The methods disagree on it if two put it in opposite orders, each by more than any stated margin, and it's otherwise too close to tell if one is within that margin. Signs are counted likewise. A percentage is null where the mean size is within the margin. Agreement between methods doesn't show that they're right.", "quantities": [{"quantity": "the energy of the equation, per molecule, in eV", "methods_and_checks": ["Plane-wave PAW DFT in VASP 6.6.1, at 0 K with no vibrations. rev-vdW-DF2 relaxed the structures, and r²SCAN+rVV10, optB88-vdW and BEEF-vdW are single points on those. These calculations missed our marks against measured monolayers, as their changes of work function are off by 69 to 87%, mostly too negative, and their energies are unchecked. A second, harder search of 55 random layers found a packing over 0.1 eV lower for 3 of them, by up to 0.3 eV (16%). It moved their changes of work function, which depend strongly on the packing, by about 0.14 eV (12%) on average, and by up to 1.6 eV."], "members": [{"member": "O–H* + R–Si(OH)₃ → O–Si(OH)₂R* + H₂O", "note": "Protons moved as it relaxed. In each cell the molecules have given 1 to the face, where by the equation they give none. The values are of the relaxed structure. Protons have made water of 1 of the face's own O in each cell, which stays in the layer. One of the face's O has moved by 1.3 Å under the layer, and the values include that change of the face.", "rev-vdW-DF2": -1.79, "r²SCAN+rVV10": -1.94, "optB88-vdW": -1.98, "BEEF-vdW": -1.41}, {"member": "O–H* + R–SiMe₂(NMe₂) → O–SiMe₂R* + HNMe₂", "rev-vdW-DF2": -1.18, "r²SCAN+rVV10": -1.28, "optB88-vdW": -1.42, "BEEF-vdW": -1.11}], "agreement": {"margin": 0.1, "all methods": {"on_each_member's_sign": {"agree": 2, "disagree": 0}, "on_each_pair's_order": {"agree": 1, "disagree": 0}}, "r²SCAN+rVV10 against rev-vdW-DF2": {"on_each_member's_sign": {"agree": 2, "disagree": 0}, "on_each_pair's_order": {"agree": 1, "disagree": 0}, "mean_difference": -0.125, "mean_absolute_difference_as_percent_of_the_mean_size": 8.4, "mean_absolute_difference_in_changes_between_members_as_percent_of_their_mean_size": 8.2}, "optB88-vdW against rev-vdW-DF2": {"on_each_member's_sign": {"agree": 2, "disagree": 0}, "on_each_pair's_order": {"agree": 1, "disagree": 0}, "mean_difference": -0.215, "mean_absolute_difference_as_percent_of_the_mean_size": 14.5, "mean_absolute_difference_in_changes_between_members_as_percent_of_their_mean_size": 8.2}, "BEEF-vdW against rev-vdW-DF2": {"on_each_member's_sign": {"agree": 2, "disagree": 0}, "on_each_pair's_order": {"agree": 1, "disagree": 0}, "mean_difference": 0.225, "mean_absolute_difference_as_percent_of_the_mean_size": 15.2, "mean_absolute_difference_in_changes_between_members_as_percent_of_their_mean_size": 50.8}}}, {"quantity": "the change of work function, in eV", "methods_and_checks": ["Plane-wave PAW DFT in VASP 6.6.1, at 0 K with no vibrations. rev-vdW-DF2 relaxed the structures, and r²SCAN+rVV10, optB88-vdW and BEEF-vdW are single points on those. These calculations missed our marks against measured monolayers, as their changes of work function are off by 69 to 87%, mostly too negative, and their energies are unchecked. A second, harder search of 55 random layers found a packing over 0.1 eV lower for 3 of them, by up to 0.3 eV (16%). It moved their changes of work function, which depend strongly on the packing, by about 0.14 eV (12%) on average, and by up to 1.6 eV."], "members": [{"member": "O–H* + R–Si(OH)₃ → O–Si(OH)₂R* + H₂O", "note": "Protons moved as it relaxed. In each cell the molecules have given 1 to the face, where by the equation they give none. The values are of the relaxed structure. Protons have made water of 1 of the face's own O in each cell, which stays in the layer. One of the face's O has moved by 1.3 Å under the layer, and the values include that change of the face.", "rev-vdW-DF2": -1.3, "r²SCAN+rVV10": -1.28, "optB88-vdW": -1.3, "BEEF-vdW": -1.26}, {"member": "O–H* + R–SiMe₂(NMe₂) → O–SiMe₂R* + HNMe₂", "rev-vdW-DF2": -0.35, "r²SCAN+rVV10": -0.33, "optB88-vdW": -0.34, "BEEF-vdW": -0.32}], "agreement": {"margin": 0.3, "all methods": {"on_each_member's_sign": {"agree": 2, "disagree": 0}, "on_each_pair's_order": {"agree": 1, "disagree": 0}}, "r²SCAN+rVV10 against rev-vdW-DF2": {"on_each_member's_sign": {"agree": 2, "disagree": 0}, "on_each_pair's_order": {"agree": 1, "disagree": 0}, "mean_difference": 0.02, "mean_absolute_difference_as_percent_of_the_mean_size": 2.4, "mean_absolute_difference_in_changes_between_members_as_percent_of_their_mean_size": 0.0}, "optB88-vdW against rev-vdW-DF2": {"on_each_member's_sign": {"agree": 2, "disagree": 0}, "on_each_pair's_order": {"agree": 1, "disagree": 0}, "mean_difference": 0.005, "mean_absolute_difference_as_percent_of_the_mean_size": 0.6, "mean_absolute_difference_in_changes_between_members_as_percent_of_their_mean_size": 1.1}, "BEEF-vdW against rev-vdW-DF2": {"on_each_member's_sign": {"agree": 2, "disagree": 0}, "on_each_pair's_order": {"agree": 1, "disagree": 0}, "mean_difference": 0.035, "mean_absolute_difference_as_percent_of_the_mean_size": 4.2, "mean_absolute_difference_in_changes_between_members_as_percent_of_their_mean_size": 1.1}}}]}